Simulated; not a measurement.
{"property": "segregation of a dopant, solute or vacancy to a planar fault", "host": "Ir", "host_structure": "fcc", "fault": "top of the slip by 1/6[1 1 -2] on (1 1 1)", "guest": "W on a site of Ir", "series": ["Guests on sites of Ir at the top of the slip by 1/6[1 1 -2] on (1 1 1) in fcc Ir"], "definition": "A segregation energy is that of the cell with the guest at a site, less that with it at the reference, 10.0 Å from the fault's middle. A negative one means that the fault binds the guest. The crystal has slipped by 0.58 of the vector, where its energy is highest, so a negative one lowers the barrier to slip.", "method": "r²SCAN, with plane waves and PAW, in a fixed periodic cell of 120 sites, in which the faults lie 22 Å apart and the guest 9.4 Å from its images. The learned potential PET-MAD, which knows no charge, relaxed 15 starts, with the guest or its neighbours pushed off each site. r²SCAN relaxed every atom, from each ideal site, keeping each start's symmetry, with each atomic plane's centre held sideways. The plane waves faded out smoothly about a cutoff of 570 eV, with Gaussian smearing of 0.2 eV, and energies are taken to zero width. It was relaxed on 4×4×1 k-points, and its energy is on 7×7×2. The DFT code's search for lower electronic states ran on each final structure, on the coarser mesh, and included magnetic ones. PBEsol and RPBE repeated the main sites as single points on r²SCAN's structures, at 330 and 330 eV. The structures were scaled by 0.996 for PBEsol and 1.011 for RPBE, which brings the pure host to that functional's own volume. There is no spin–orbit coupling, and no vibration or temperature. Neighbours are listed out to 3.32 Å, or to 1.22 times the nearest one's distance if that is more.", "known_errors": "These segregation energies haven't been checked against measurements. Wider or longer cells, or denser k-meshes, moved the energies of ten substitutional solutes in nonmagnetic elemental metals by 0.005 eV (5%) on average, and at most by 0.02. Larger cells weren't tried in compounds. A search with three times the starts and no symmetry changed one of 13 cases drawn at random, none of them an interstitial, by over 0.01 eV. That was Ni in TiN, by 0.06, which can leave its site in several directions. A metal's expansion is an estimate, corrected by the finer mesh's stress and a guessed stiffness, and can differ by 0.05 Å from its relaxed structure's.", "segregation_energy_on_the_site_nearest_the_fault's_middle_eV": {"r2SCAN": 0.052, "PBEsol": 0.052, "RPBE": 0.062}, "agreement": "The methods agree on the sign. They span 0.01, or 18% of their mean size.", "lowest_site_near_the_fault": {"height_ang": -3.37, "segregation_energy_eV": {"r2SCAN": -0.178, "PBEsol": -0.166, "RPBE": -0.159}}, "sites": [{"height_ang": -1.16, "segregation_energy_eV": {"r2SCAN": 0.052, "PBEsol": 0.052, "RPBE": 0.062}, "r2SCAN": {"without_the_guest": {"neighbours_ang": "2 Ir at 2.695, 3 Ir at 2.707, 6 Ir at 2.719, 1 Ir at 3.220", "bader_charge_e": -0.02}, "neighbours_ang": "2 Ir at 2.662, 2 Ir at 2.691, 3 Ir at 2.712, 2 Ir at 2.722, 2 Ir at 2.736, 1 Ir at 3.133", "move_off_the_site_ang": 0.06, "bader_charge_e": 1.34, "segregation_on_the_coarser_mesh_eV": 0.052}}, {"height_ang": -3.37, "segregation_energy_eV": {"r2SCAN": -0.178, "PBEsol": -0.166, "RPBE": -0.159}, "r2SCAN": {"without_the_guest": {"neighbours_ang": "3 Ir at 2.707, 9 Ir at 2.718", "bader_charge_e": 0.02}, "neighbours_ang": "2 Ir at 2.673, 3 Ir at 2.686, 3 Ir at 2.701, 1 Ir at 2.705, 2 Ir at 2.727, 1 Ir at 2.741", "move_off_the_site_ang": 0.04, "bader_charge_e": 1.38, "segregation_on_the_coarser_mesh_eV": -0.174}}, {"height_ang": -5.58, "segregation_energy_eV": {"r2SCAN": 0.025}, "r2SCAN": {"without_the_guest": {"neighbours_ang": "12 Ir at 2.718", "bader_charge_e": 0.0}, "neighbours_ang": "10 Ir at 2.700, 2 Ir at 2.705", "move_off_the_site_ang": 0.0, "bader_charge_e": 1.36, "segregation_on_the_coarser_mesh_eV": 0.031}}, {"height_ang": -7.8, "segregation_energy_eV": {"r2SCAN": 0.009}, "r2SCAN": {"without_the_guest": {"neighbours_ang": "12 Ir at 2.719", "bader_charge_e": 0.0}, "neighbours_ang": "7 Ir at 2.699, 4 Ir at 2.704, 1 Ir at 2.707", "move_off_the_site_ang": 0.0, "bader_charge_e": 1.36, "segregation_on_the_coarser_mesh_eV": 0.017}}, {"height_ang": -10.02, "role": "the reference", "stands_at_eV": 0.0, "r2SCAN": {"without_the_guest": {"neighbours_ang": "12 Ir at 2.719", "bader_charge_e": 0.0}, "neighbours_ang": "6 Ir at 2.699, 6 Ir at 2.704", "move_off_the_site_ang": 0.0, "bader_charge_e": 1.36}}], "change_in_the_fault's_energy_for_each_percent_of_those_sites_mJ_per_m2": {"about": "It's an estimate for dilute guests spread at random, with no segregation. One part sums the energies on the 6 atomic planes of Ir nearest the fault, and is uncertain by about 1.4, from the reference alone. The other is from the fault's own stress, as each per cent changes the lattice by +0.031%, taken as alike along all axes.", "r2SCAN": -5.1, "its_parts": {"from_the_sites": -5.0, "from_the_lattice": 0.0}}, "relaxation_volume_at_the_reference_from_the_cell's_pressure_r2SCAN_ang3": 1.3, "clean_fault_r2SCAN": {"energy_mJ_per_m2": 730, "expansion_along_the_normal_ang": 0.07, "volume_for_each_site_ang3": 14.26}, "perfect_crystal_r2SCAN": {"space_group": "Fm-3m (225)", "unstrained_cell_to_which_the_indices_refer": {"a_ang": 3.845, "b_ang": 3.845, "c_ang": 3.845, "alpha": 90.0, "beta": 90.0, "gamma": 90.0}, "bulk_modulus_at_fixed_shape_and_sites_GPa": 377}, "structures_r2SCAN": {"about": "The atoms are those nearest the guest, in Å from it, with z along the fault's normal.", "cell_ang": [[8.157, -4.709, 0.0], [0.0, 9.419, 0.0], [-0.571, 1.24, 22.269]], "at_a_height_of_-1.16_ang": ["W 0.000 0.000 0.000", "Ir 0.832 -1.113 2.270", "Ir -0.549 1.281 2.269", "Ir -1.326 -2.340 -0.076", "Ir -2.690 0.026 -0.076", "Ir 1.376 -2.334 -0.054", "Ir -1.322 -0.762 -2.241", "Ir -1.337 2.361 -0.055", "Ir 1.364 -0.760 -2.229", "Ir 0.022 1.566 -2.228", "Ir 2.734 0.020 -0.063", "Ir 1.382 2.361 -0.061", "Ir -1.898 -1.094 2.239", "Ir 2.161 1.248 2.269", "Ir 0.024 -3.131 -2.266", "Ir -2.702 1.590 -2.266", "Ir 2.743 1.585 -2.260", "Ir -0.553 -3.458 2.268", "Ir -3.273 1.253 2.268", "Ir 3.528 -1.098 2.266", "Ir 0.812 3.607 2.267", "Ir -0.548 -0.314 4.467", "Ir 2.163 -3.456 2.267", "Ir -1.914 3.604 2.267", "Ir -4.049 -2.336 -0.055", "Ir 0.023 -4.694 -0.058", "Ir -4.056 2.369 -0.058", "Ir -2.700 -3.122 -2.265", "Ir 2.742 -3.122 -2.261", "Ir -1.333 3.938 -2.260"], "at_the_reference": ["W 0.000 0.000 0.000", "Ir 1.349 2.337 0.001", "Ir 2.698 0.000 0.001", "Ir -1.350 -2.338 0.000", "Ir 1.349 -2.339 0.001", "Ir -2.700 0.000 0.000", "Ir -1.351 2.338 0.000", "Ir 1.350 -0.781 -2.207", "Ir -1.352 0.779 2.208", "Ir -0.001 1.560 -2.208", "Ir -0.001 -1.561 2.207", "Ir -1.351 -0.781 -2.208", "Ir 1.351 0.780 2.209", "Ir 2.723 1.571 -2.221", "Ir 0.000 -3.144 -2.221", "Ir 2.723 -1.572 2.222", "Ir -2.724 1.571 -2.221", "Ir -0.001 3.144 2.222", "Ir -2.724 -1.572 2.222", "Ir 1.357 0.783 -4.437", "Ir -0.001 -1.568 -4.438", "Ir -1.359 0.783 -4.438", "Ir -0.001 1.567 4.440", "Ir 2.720 3.137 2.219", "Ir 4.077 -0.787 -2.220", "Ir 4.078 2.354 0.001", "Ir -1.359 -0.784 4.439", "Ir -0.001 4.708 0.000", "Ir 4.077 -2.355 0.000", "Ir -2.721 -3.138 -2.220"]}, "run_times": ["r²SCAN relaxation of the perfect crystal, in the DFT code (1 atoms): 14 s on 8 vCPUs (AMD EPYC).", "r²SCAN single points of the perfect crystal, in the DFT code (10 atoms): 239 s on 8 vCPUs (AMD EPYC).", "r²SCAN relaxations and single points along a slip, in the DFT code, 2 runs (10 atoms): 245 to 1,993 s each on 16 vCPUs (AMD EPYC).", "a search of a guest's sites and forms on the learned potential PET-MAD (120 atoms): 38 s on 16 vCPUs (Intel Xeon).", "r²SCAN runs of the wide cell without a guest, in the DFT code, 2 runs (120 atoms): 351 to 1,418 s each on 16 vCPUs (AMD EPYC, Intel Xeon).", "r²SCAN relaxation and single point of a guest at one site, in the DFT code, 5 runs (120 atoms): 1,432 to 4,405 s each on 32 vCPUs (AMD EPYC, Intel Xeon).", "PBEsol search for the perfect crystal's volume, in the DFT code (1 atoms): 5 s on 8 vCPUs (AMD EPYC).", "PBEsol single points on r²SCAN's structures, in the DFT code, 3 runs (120 atoms): 686 to 3,654 s each on 16 vCPUs (AMD EPYC, Intel Xeon, Intel Xeon Platinum 8375C).", "RPBE search for the perfect crystal's volume, in the DFT code (1 atoms): 4 s on 8 vCPUs (AMD EPYC).", "RPBE single points on r²SCAN's structures, in the DFT code, 3 runs (120 atoms): 677 to 1,662 s each on 16 vCPUs (AMD EPYC, Intel Xeon)."]}